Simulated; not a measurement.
{"series": "Adsorption of oxidants on a free monolayer of h-BN", "what_changes": "the oxidant", "about": "These values are gathered from the members' own records, and the series may have further members that aren't given here. A pair of members is compared in the methods that have both. The methods disagree on it if two put it in opposite orders, each by more than any stated margin, and it's otherwise too close to tell if one is within that margin. Signs are counted likewise. A percentage is null where the mean size is within the margin. Agreement between methods doesn't show that they're right.", "quantities": [{"quantity": "adsorption energy, in eV", "methods_and_checks": ["Plane-wave PAW DFT, with one adsorbate in a periodic slab's cell. A learned potential proposed the poses, r²SCAN+rVV10 relaxed the best, and the other functionals took its lowest structure, which they relaxed again on metals and left as it was elsewhere, so another form may be lower in them. Each value is for the lowest structure found in which the adsorbate stays whole, counted from the clean slab and the free adsorbate, and is negative for binding. A member that reacted in every start, or in effect in its lowest structure, is missing. Reactions weren't searched for and no barrier was calculated, so a member with no remark on a lower product may be only metastable too. Members can also differ in their cell, as each one's coverage shows, and unlike surfaces in their slab's thickness and in how fully they're ended."], "members": [{"member": "H2O", "note": "0.7 per nm²; hydrogen-bonded; its class is unchecked against measurements", "r²SCAN+rVV10": -0.15, "rev-vdW-DF2": -0.13, "RPBE-D3": -0.14, "HSE06-D3": -0.13, "ωB97M-V": -0.14}, {"member": "H2O2", "note": "0.7 per nm²; hydrogen-bonded; its class is unchecked against measurements", "r²SCAN+rVV10": -0.23, "rev-vdW-DF2": -0.2, "RPBE-D3": -0.19, "HSE06-D3": -0.19, "ωB97M-V": -0.22}, {"member": "O2", "note": "0.7 per nm²; no bond to the surface; its class is unchecked against measurements", "r²SCAN+rVV10": -0.12, "rev-vdW-DF2": -0.1, "RPBE-D3": -0.09, "HSE06-D3": -0.09, "ωB97M-V": -0.11}, {"member": "O3", "note": "0.7 per nm²; no bond to the surface; its class is unchecked against measurements", "r²SCAN+rVV10": -0.26, "rev-vdW-DF2": -0.22, "RPBE-D3": -0.16, "HSE06-D3": -0.12, "ωB97M-V": -0.18}, {"member": "N2O", "note": "0.7 per nm²; no bond to the surface; its class is unchecked against measurements", "r²SCAN+rVV10": -0.18, "rev-vdW-DF2": -0.15, "RPBE-D3": -0.15, "HSE06-D3": -0.16, "ωB97M-V": -0.19}, {"member": "CO2", "note": "0.7 per nm²; no bond to the surface; its class is unchecked against measurements", "r²SCAN+rVV10": -0.18, "rev-vdW-DF2": -0.15, "RPBE-D3": -0.16, "HSE06-D3": -0.16, "ωB97M-V": -0.19}], "agreement": {"margin": 0.05, "all methods": {"on_each_member's_sign": {"agree": 6, "disagree": 0}, "on_each_pair's_order": {"agree": 1, "disagree": 0, "too_close_to_tell": 14}}, "rev-vdW-DF2 against r²SCAN+rVV10": {"on_each_member's_sign": {"agree": 6, "disagree": 0}, "on_each_pair's_order": {"agree": 6, "disagree": 0, "too_close_to_tell": 9}, "mean_difference": 0.0283, "mean_absolute_difference_as_percent_of_the_mean_size": 15.2, "mean_absolute_difference_in_changes_between_members_as_percent_of_their_mean_size": 13.8}, "RPBE-D3 against r²SCAN+rVV10": {"on_each_member's_sign": {"agree": 6, "disagree": 0}, "on_each_pair's_order": {"agree": 4, "disagree": 0, "too_close_to_tell": 11}, "mean_difference": 0.0383, "mean_absolute_difference_as_percent_of_the_mean_size": 20.5, "mean_absolute_difference_in_changes_between_members_as_percent_of_their_mean_size": 54.3}, "HSE06-D3 against r²SCAN+rVV10": {"on_each_member's_sign": {"agree": 6, "disagree": 0}, "on_each_pair's_order": {"agree": 4, "disagree": 0, "too_close_to_tell": 11}, "mean_difference": 0.045, "mean_absolute_difference_as_percent_of_the_mean_size": 24.1, "mean_absolute_difference_in_changes_between_members_as_percent_of_their_mean_size": 71.3}, "ωB97M-V against r²SCAN+rVV10": {"on_each_member's_sign": {"agree": 6, "disagree": 0}, "on_each_pair's_order": {"agree": 5, "disagree": 0, "too_close_to_tell": 10}, "mean_difference": 0.015, "mean_absolute_difference_as_percent_of_the_mean_size": 11.6, "mean_absolute_difference_in_changes_between_members_as_percent_of_their_mean_size": 54.3}}}]}